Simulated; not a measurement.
{"property": "how strain changes a point defect's energies", "host": "silicon", "formula": "Si", "defect": "Sn on a site of Si paired with Zn on a site of Si", "symbol": "Sn_Si–Zn_Si", "method": "Plane-wave PAW DFT, in a supercell of 256 sites with one k-point away from Γ, Gaussian smearing of 0.01 eV and no symmetry, at 0 K and without vibrations, dispersion or spin–orbit coupling. Each charge starts from its own lowest site, structure and spin, which a search of many sites, rebonded shapes and random moves had found in r²SCAN and HSE06, without strain and with an older build. Other low shapes or spins were tried again here, and any that came lower was taken. HSE06 relaxed the atoms to 0.005 eV/Å without strain, and to 0.01 at each strain of the series. DD-r²SCAN and r²SCAN each moved the atoms again, without strain. Each method has its own lattice and elastic constants, and its cutoff's middle is 390 eV in HSE06, 450 eV in DD-r²SCAN and 450 eV in r²SCAN. DD-r²SCAN is a dielectric-dependent global hybrid on r²SCAN, whose 8.5% of exact exchange is the inverse of r²SCAN's optical permittivity. G₀W₀ gives only the slope of the host's gap, on r²SCAN's orbitals and lattice and among 6×6×6 k-points, and warned that its gap or screening isn't converged. Each relaxed cell was searched for lower electronic states, with an open shell's net spin held. A strained one starts from the unstrained structure and magnetic order, so another form may come lower under strain. Dipoles come from the stress less the perfect supercell's, averaged over the defect's own symmetry. Charged formation energies have Kumagai and Oba's correction, with r²SCAN's static permittivity and its slope in the strain. Their dipoles take the band edge's own slope, in place of the program's estimated offset.", "known_error": "Against measurements, and as a share of their mean size, HSE06 missed the volumes of 12 dopants in Si, Ge, GaAs and diamond by 20% on average, the pressure shifts of 16 levels in Si, Ge, GaAs and InP by 19%, and the traceless dipoles of 6 defects in Si and diamond by 26%, with every clear sign right. Most of those levels' shifts are largely the band's own. No other host was checked, and so no oxide or nitride.", "definitions": "Strain and stress are positive in tension. The conventional cell's a lies along x and its b in the plane of x and y, and tensors are listed as xx, yy, zz, yz, xz and xy. The elastic dipole is minus the formation energy's slope in the strain, with the atoms' chemical potentials fixed. The relaxation volume is that energy's slope in the pressure, where 1 Å³ is 6.24 meV/GPa. It's the crystal's change of volume at a fixed number of sites. An atom's listed neighbours are only its nearest, and may leave out bonds that are over about a tenth longer. A charged defect's values depend on where its electrons go, and have the Fermi level tied to the valence band's top unless they name the conduction band. Where a strain splits either edge, dipoles and slopes take its mean, while the series takes the highest valence state and the lowest conduction one. Under biaxial strain the crystal is a film on the named plane with a free face, and under uniaxial stress a bar along the named direction with free sides, both by linear elasticity. Slopes are for the printed orientation under each equivalent plane or direction. The series takes at each sign the one that lowers the energy most, as if the defect could turn. Each charge is oriented and turned by itself, so the difference of two charges' printed slopes needn't be a level's.", "notes": ["At the charge 0: Another spin lay close in the search, so the spin is uncertain."], "host_crystal": {"space_group": "Fd-3m", "a_b_c_Å": {"HSE06": [5.439, 5.439, 5.439], "DD-r²SCAN": [5.438, 5.438, 5.438], "r²SCAN": [5.444, 5.444, 5.444]}, "volume_per_atom_Å3": {"HSE06": 20.11, "DD-r²SCAN": 20.1, "r²SCAN": 20.17}, "bulk_modulus_GPa": {"HSE06": 98, "DD-r²SCAN": 99, "r²SCAN": 97}, "elastic_constants_in_HSE06_GPa": {"C11": 169, "C12": 63, "C44": 81}, "band_gap_eV": {"HSE06": 1.14, "DD-r²SCAN": 1.13, "r²SCAN": 0.77}, "gap_under_pressure_meV_per_GPa": {"HSE06": -17.8, "DD-r²SCAN": -17.0, "r²SCAN": -17.7, "G₀W₀": -15.4}, "dipole_to_add_per_unit_charge_for_the_conduction_band_in_HSE06_eV": [-1.7, -1.7, -1.7, 0.0, 0.0, 0.0]}, "states": [{"charge": 0, "net_spin_μB": 0, "structure_in_HSE06": {"point_group_within_0.04_Å": "3m", "in_words": "One Zn has 3 Si at 2.33 Å and 1 Sn at 2.79 Å, and lies 0.42 Å from a site of Si, which in the perfect crystal has 4 neighbours at a mean 2.35 Å. One Sn has 3 Si at 2.54 Å and 1 Zn at 2.79 Å, and lies on a site of Si, which in the perfect crystal has 4 neighbours at a mean 2.35 Å.", "nearest_atoms_Å": ["Sn -0.81 0.81 0.81", "Zn 0.81 -0.81 -0.81", "Si -0.91 -1.92 -1.92", "Si 1.92 0.91 -1.92", "Si 1.92 -1.92 0.91", "Si 0.74 2.23 2.23", "Si -2.23 2.23 -0.74", "Si -2.23 -0.74 2.23"]}, "Bader_charges_and_volumes_in_HSE06": "Zn +0.08 e and 17.9 Å³; Sn +0.29 e and 26.7 Å³", "relaxation_volume_Å3": {"HSE06": 13.0, "DD-r²SCAN": 12.2, "r²SCAN": 12.1}, "slopes_of_the_formation_energy": {"meV_per_%_of_biaxial_strain": {"(0 0 1), (0 1 0), (1 0 0)": {"HSE06": -100, "DD-r²SCAN": -95, "r²SCAN": -92}}, "meV_per_%_of_strain_under_uniaxial_stress": {"[1 1 0], [1 0 1], [0 1 -1]": {"HSE06": -104, "DD-r²SCAN": -102, "r²SCAN": -100}, "[1 -1 0], [1 0 -1], [0 1 1]": {"HSE06": 10, "DD-r²SCAN": 13, "r²SCAN": 14}}}}, {"charge": -1, "net_spin_μB": 1, "structure_in_HSE06": {"point_group_within_0.04_Å": "3m", "in_words": "One Zn has 3 Si at 2.33 Å and 1 Sn at 2.66 Å, and lies 0.36 Å from a site of Si, which in the perfect crystal has 4 neighbours at a mean 2.35 Å. One Sn has 3 Si at 2.54 Å and 1 Zn at 2.66 Å, and lies on a site of Si, which in the perfect crystal has 4 neighbours at a mean 2.35 Å. The largest moments, in μB, are 0.29 on Sn and 0.13 on Zn.", "nearest_atoms_Å": ["Sn -0.77 0.77 0.77", "Zn 0.77 -0.77 -0.77", "Si -0.87 -1.94 -1.94", "Si 1.94 0.87 -1.94", "Si 1.94 -1.94 0.87", "Si 0.69 2.24 2.24", "Si -2.24 2.24 -0.69", "Si -2.24 -0.69 2.24"]}, "Bader_charges_and_volumes_in_HSE06": "Zn +0.08 e and 17.5 Å³; Sn +0.22 e and 26.6 Å³", "elastic_dipole_eV": {"HSE06": [8.1, 8.1, 8.1, -2.9, 2.9, 2.9], "DD-r²SCAN": [7.7, 7.7, 7.7, -2.9, 2.9, 2.9], "r²SCAN": [-2.9, 2.9, 2.9]}, "relaxation_volume_Å3": {"HSE06": 13.3, "DD-r²SCAN": 12.5, "r²SCAN": 12.4}, "relaxation_volume_with_the_Fermi_level_at_the_conduction_band_Å3": {"HSE06": 16.2, "DD-r²SCAN": 15.3, "r²SCAN": 15.2}, "slopes_of_the_formation_energy": {"meV_per_%_of_biaxial_strain": {"(0 0 1), (0 1 0), (1 0 0)": {"HSE06": -102, "DD-r²SCAN": -98, "r²SCAN": -95}}, "meV_per_%_of_strain_under_uniaxial_stress": {"[1 1 0], [1 0 1], [0 1 -1]": {"HSE06": -79, "DD-r²SCAN": -77, "r²SCAN": -75}, "[1 -1 0], [1 0 -1], [0 1 1]": {"HSE06": -17, "DD-r²SCAN": -15, "r²SCAN": -14}}}}, {"charge": -2, "net_spin_μB": 0, "structure_in_HSE06": {"point_group_within_0.04_Å": "3m", "in_words": "One Zn has 3 Si at 2.33 Å and 1 Sn at 2.52 Å, and lies 0.29 Å from a site of Si, which in the perfect crystal has 4 neighbours at a mean 2.35 Å. One Sn has 1 Zn at 2.52 Å and 3 Si at 2.53 Å, and lies on a site of Si, which in the perfect crystal has 4 neighbours at a mean 2.35 Å.", "nearest_atoms_Å": ["Zn 0.73 0.73 0.73", "Sn -0.73 -0.73 -0.73", "Si 1.96 1.96 -0.81", "Si 1.96 -0.81 1.96", "Si -0.81 1.96 1.96", "Si -2.24 -2.24 0.63", "Si -2.24 0.63 -2.24", "Si 0.63 -2.24 -2.24"]}, "Bader_charges_and_volumes_in_HSE06": "Zn +0.07 e and 17.0 Å³; Sn +0.16 e and 26.2 Å³", "elastic_dipole_eV": {"HSE06": [8.2, 8.2, 8.2, -0.3, -0.3, -0.3], "DD-r²SCAN": [7.8, 7.8, 7.8, -0.3, -0.3, -0.3], "r²SCAN": [-0.3, -0.3, -0.3]}, "relaxation_volume_Å3": {"HSE06": 13.4, "DD-r²SCAN": 12.6, "r²SCAN": 12.4}, "relaxation_volume_with_the_Fermi_level_at_the_conduction_band_Å3": {"HSE06": 19.1, "DD-r²SCAN": 18.0, "r²SCAN": 18.1}, "slopes_of_the_formation_energy": {"meV_per_%_of_biaxial_strain": {"(0 0 1), (0 1 0), (1 0 0)": {"HSE06": -103, "DD-r²SCAN": -98, "r²SCAN": -95}}, "meV_per_%_of_strain_under_uniaxial_stress": {"[1 1 0], [0 1 1], [1 0 1]": {"HSE06": -44, "DD-r²SCAN": -43, "r²SCAN": -41}, "[1 -1 0], [1 0 -1], [0 1 -1]": {"HSE06": -52, "DD-r²SCAN": -49, "r²SCAN": -48}}}}], "levels": [{"transition": "(0/-1)", "above_the_valence_band_eV": {"HSE06": 0.47, "DD-r²SCAN": 0.41, "r²SCAN": 0.28}, "growth_of_its_distance_from_the_valence_band_meV_per_GPa": {"HSE06": 2, "DD-r²SCAN": 2, "r²SCAN": 2}, "growth_of_its_distance_from_the_conduction_band_meV_per_GPa": {"HSE06": -19, "DD-r²SCAN": -19, "r²SCAN": -20}}, {"transition": "(-1/-2)", "above_the_valence_band_eV": {"HSE06": 0.94, "DD-r²SCAN": 0.92, "r²SCAN": 0.73}, "growth_of_its_distance_from_the_valence_band_meV_per_GPa": {"HSE06": 0, "DD-r²SCAN": 0, "r²SCAN": 0}, "growth_of_its_distance_from_the_conduction_band_meV_per_GPa": {"HSE06": -18, "DD-r²SCAN": -17, "r²SCAN": -18}}], "agreement_of_the_methods": "Each of the defect's volumes and slopes has 3 methods. Of the 16 that aren't close to zero, they agree on every sign, and their range is a median 7% of the largest size. With r²SCAN in a supercell of 512 sites with its own shape and k-point, the relaxation volume of the charge 0 is 11.8 Å³ against 12.1, which differs by 1% of the host's volume per atom. Its dipole's components change by up to 1.9 eV and its principal values by 0.6, of at most 12.6. With r²SCAN in a supercell of 512 sites with its own shape and k-point, the relaxation volume of the charge -1 is 12.3 Å³ against 12.4, which differs by 0% of the host's volume per atom. Its dipole's components change by up to 0.1 eV and its principal values by 0.1, of at most 10.3. With r²SCAN in a supercell of 512 sites with its own shape and k-point, the relaxation volume of the charge -2 is 12.4 Å³ against 12.4, which differs by 0% of the host's volume per atom. Its dipole's components change by up to 0.0 eV and its principal values by 0.0, of at most 7.8.", "series_in_HSE06": {"hydrostatic_pressure": {"volume_change_%": [-1.5, 0.0, 1.5], "pressure_GPa": [1.52, 0.0, -1.42], "band_gap_eV": [1.109, 1.136, 1.162], "charge_0": {"change_in_formation_energy_meV": [119, 0, -120], "mean_distance_from_Zn_to_its_3_nearest_Si_Å": [2.322, 2.335, 2.346], "mean_distance_from_Sn_to_its_3_nearest_Si_Å": [2.529, 2.538, 2.547]}, "charge_-1": {"change_in_formation_energy_meV": [122, 0, -122], "mean_distance_from_Zn_to_its_3_nearest_Si_Å": [2.319, 2.332, 2.344], "mean_distance_from_Sn_to_its_3_nearest_Si_Å": [2.527, 2.537, 2.547]}, "charge_-2": {"change_in_formation_energy_meV": [122, 0, -123], "mean_distance_from_Zn_to_its_3_nearest_Si_Å": [2.313, 2.325, 2.337], "mean_distance_from_Sn_to_its_1_nearest_Zn_Å": [2.512, 2.524, 2.535]}, "(0/-1)_above_the_valence_band_eV": [0.472, 0.469, 0.467], "(-1/-2)_above_the_valence_band_eV": [0.944, 0.944, 0.943]}, "biaxial_strain_on_(0 0 1)_unless_another_is_named": {"strain_%": [-2.0, -1.0, 0.0, 1.0, 2.0], "stress_GPa": [-3.92, -1.9, 0.0, 1.8, 3.49], "volume_change_per_unit_strain": 1.26, "band_gap_eV": [0.89, 1.015, 1.136, 0.965, 0.799], "rise_of_the_valence_top_beyond_its_mean_slope_meV": [97, 46, 0, 86, 169], "what_spin–orbit_coupling_would_add_to_that_rise_meV": [0, 0, 0, -14, -16], "charge_0": {"change_in_formation_energy_meV": [16, 40, 0, -139, -315], "mean_distance_from_Zn_to_its_3_nearest_Si_Å": [2.329, 2.333, 2.335, 2.349, 2.364], "mean_distance_from_Sn_to_its_3_nearest_Si_Å": [2.542, 2.542, 2.538, 2.55, 2.561]}, "charge_-1": {"change_in_formation_energy_meV": [54, 43, 0, -200, -415], "mean_distance_from_Zn_to_its_3_nearest_Si_Å": [2.315, 2.322, 2.332, 2.343, 2.355], "mean_distance_from_Sn_to_its_3_nearest_Si_Å": [2.523, 2.529, 2.537, 2.546, 2.556]}, "charge_-2": {"change_in_formation_energy_meV": [2, 8, 0, -277, -555], "mean_distance_from_Zn_to_its_3_nearest_Si_Å": [2.305, 2.315, 2.325, 2.335, 2.346], "mean_distance_from_Sn_to_its_1_nearest_Zn_Å": [2.507, 2.515, 2.524, 2.534, 2.545]}, "(0/-1)_above_the_valence_band_eV": [0.507, 0.472, 0.469, 0.408, 0.368], "(-1/-2)_above_the_valence_band_eV": [0.892, 0.909, 0.944, 0.867, 0.805], "notes": ["At -2% and +2%, (-1/-2) lies in the conduction band, so the charge -2 isn't stable in the gap there, though the supercell holds it."]}, "uniaxial_stress_along_[1 1 0]_unless_another_is_named": {"strain_%": [-1.0, 0.0, 1.0], "stress_GPa": [-1.76, 0.0, 1.7], "volume_change_per_unit_strain": 0.59, "band_gap_eV": [1.027, 1.136, 1.048], "rise_of_the_valence_top_beyond_its_mean_slope_meV": [74, 0, 40], "what_spin–orbit_coupling_would_add_to_that_rise_meV": [-13, 0, -5], "charge_0": {"direction": ["[1 -1 0]", null, "[1 1 0]"], "change_in_formation_energy_meV": [-66, 0, -103], "mean_distance_from_Zn_to_its_3_nearest_Si_Å": [2.341, 2.335, 2.341], "mean_distance_from_Sn_to_its_3_nearest_Si_Å": [2.547, 2.538, 2.543]}, "charge_-1": {"direction": ["[1 -1 0]", null, "[1 1 0]"], "change_in_formation_energy_meV": [-69, 0, -119], "mean_distance_from_Zn_to_its_3_nearest_Si_Å": [2.329, 2.332, 2.338], "mean_distance_from_Sn_to_its_3_nearest_Si_Å": [2.535, 2.537, 2.542]}, "charge_-2": {"direction": ["[1 1 0]", null, "[1 -1 0]"], "change_in_formation_energy_meV": [-105, 0, -132], "mean_distance_from_Zn_to_its_3_nearest_Si_Å": [2.321, 2.325, 2.331], "mean_distance_from_Sn_to_its_1_nearest_Zn_Å": [2.518, 2.524, 2.526]}, "(0/-1)_above_the_valence_band_eV": [0.466, 0.469, 0.454], "(-1/-2)_above_the_valence_band_eV": [0.908, 0.944, 0.93]}}, "run_times": ["r²SCAN relaxation and search for lower states of the perfect supercell, in the DFT code (256 atoms): 158 s on 16 vCPUs (AMD EPYC).", "r²SCAN relaxation, in the DFT code, 2 runs (256 atoms): 166 to 389 s each on 8 vCPUs (AMD EPYC 9755).", "HSE06 relaxation and search for lower states of the perfect supercell, in the DFT code (256 atoms): 30 s on one H200.", "HSE06 relaxation, in the DFT code, 2 runs (256 atoms): 18 to 51 s each on one H100.", "HSE06 relaxation and search for lower states, in the DFT code, 3 runs (256 atoms): 40 to 47 s each on one H100.", "HSE06 relaxations and searches for lower states under strain of the perfect supercell, in the DFT code, 2 runs (256 atoms): 59 to 105 s each on one H100.", "HSE06 relaxations and searches for lower states under strain of the perfect supercell, in the DFT code, 2 runs (256 atoms): 61 to 65 s each on one H200.", "HSE06 relaxations and searches for lower states under strain, in the DFT code, 3 runs (256 atoms): 269 to 289 s each on one H100.", "DD-r²SCAN relaxation and search for lower states of the perfect supercell, in the DFT code (256 atoms): 47 s on one H200.", "DD-r²SCAN relaxation and search for lower states, in the DFT code, 3 runs (256 atoms): 50 to 57 s each on one H100.", "r²SCAN relaxation and search for lower states, in the DFT code, 3 runs (256 atoms): 422 to 565 s each on 16 vCPUs (AMD EPYC 9755, Intel Xeon).", "r²SCAN relaxation and search for lower states of the perfect supercell, in the DFT code (512 atoms): 308 s on 32 vCPUs (AMD EPYC).", "r²SCAN relaxation and search for lower states, in the DFT code, 3 runs (512 atoms): 317 to 1,215 s each on 32 vCPUs (AMD EPYC, AMD EPYC 9755)."]}